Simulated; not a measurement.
{"formula": "La6NiCl11", "space_group": "C2/m", "property": "effective masses", "method": {"name": "r²SCAN+rVV10 without spin–orbit coupling or phonons, as the bare bands' conductivity masses, averaged over each edge's carriers at 300 K", "program": "The DFT code and BoltzTraP2 26.3.1", "known_error": "Our tests don't cover masses that fail their checks, or that are from a gap under 0.1 eV."}, "notes": ["The remaining notes are on the crystal's structure and ground state.", "r²SCAN+rVV10 can choose the wrong magnetic order, or give one to a crystal that really has none."], "caution": "Some of these results are doubtful; see the notes after them.", "structure": {"cell": {"a": 10.415, "b": 12.861, "c": 7.408, "beta": 96.29}, "sites": [["La", "4i", 0.1845, 0, 0.2272], ["La", "8j", 0.1477, 0.155, 0.7617], ["Ni", "2a", 0, 0, 0], ["Cl", "2c", 0, 0, 0.5], ["Cl", "4i", 0.3163, 0, 0.6162], ["Cl", "8j", 0.1202, 0.2182, 0.3591], ["Cl", "8j", 0.1499, 0.3572, 0.9385]], "relaxed_in": "r²SCAN+rVV10", "starting_structure": "a guess, made by putting other elements into another crystal's structure, and relaxing or resizing it with learned potentials"}, "values": {"electron_mass_mₑ": null, "hole_mass_mₑ": null}, "ground_state": {"method": "r²SCAN+rVV10", "program": "dft", "energy_above_hull_meV_per_atom": 0, "magnetic_order": "ferromagnetic", "kind_of_order_is_decided_in_this_method": false}, "notes_on_the_results": {"notes": ["Carrier masses, by BoltzTraP2 on the DFT code's bands in r²SCAN+rVV10 without spin–orbit coupling, whose gap is 0.06 eV. They are averaged over the carriers in all of a band edge's valleys at 300 K, with one relaxation time. Below, k is in the reciprocal axes of the conventional cell. The figures in these notes are only a guide, and aren't given as values.", "Electrons, whose edge lies at a point near k = (0.39, 0.03, −0.03): 2.25 mₑ at 7° from c, 9.49 at 7° from the normal to the bc plane and 12.3 along b, with a harmonic mean of 4.76. Their density-of-states mass, that of one band with both spins which would hold as many carriers as all their valleys do, is 4.97 mₑ. At the edge's own wavevector, the next band of its spin lies 0.19 eV higher. Among the states within 0.1 eV of the edge, that vertical distance falls to about 0.09 eV. The other spin's edge lies about 0.07 eV higher.", "Holes, whose edge lies at the zone-boundary point k = (0, 1, 0): 0.40 mₑ at 4° from c, 5.49 along b and 8.01 at 4° from the normal to the bc plane, with a harmonic mean of 1.07. Their density-of-states mass, that of one band with both spins which would hold as many carriers as all their valleys do, is 1.75 mₑ. At the edge's own wavevector, the next band of its spin lies 1.19 eV lower. Among the states within 0.1 eV of the edge, that vertical distance falls to about 1.05 eV. The other spin's edge lies about 0.99 eV lower.", "With a gap under 0.1 eV the masses are unsure, since a slight error in the levels could close it, or change a light mass greatly.", "The remaining notes are on the crystal's structure and ground state.", "The magnetic order is undecided, since the lowest states are too close to rank with confidence. The spins lie 7.4 Å or more apart and hardly couple, so they would be paramagnetic at all but the lowest temperatures.", "In r²SCAN+rVV10, a gap as narrow as this crystal's is often half the real one, or less."]}, "run_times": {"this_property": ["r²SCAN+rVV10 single point with band energies, 7 runs (18 atoms, 192 k-points, spin-polarised): from 52 s (bands at 2 k-points) to 3.2 min (bands at 320 k-points) on 16 vCPUs (Intel Xeon), summing to 17 min.", "BoltzTraP2, band interpolation and Boltzmann transport (18 atoms, 25 bands, 795 irreducible k-points): 37 s on 4 vCPUs (AMD EPYC).", "Together these used 4.6 vCPU-hours."]}}